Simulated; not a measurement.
{"series": "The 180° wall on (010), with the tetragonal pattern reversed and the polar layers in register, which is locally Pbca, moving so that the threefold oxygens pass through the cations' plane, into the next tetrahedron along c, in ZrO₂ with about 6% of its Zr replaced, in arrangement 1", "what_changes": "the guests", "about": "These values are gathered from the members' own records, and the series may have further members that aren't given here. A pair of members is compared in the methods that have both. The methods disagree on it if two put it in opposite orders, each by more than any stated margin, and it's otherwise too close to tell if one is within that margin. Signs are counted likewise. A percentage is null where the mean size is within the margin. Agreement between methods doesn't show that they're right.", "quantities": [{"quantity": "the wall's energy, in mJ/m²", "methods_and_checks": ["Plane-wave PAW DFT at 0 K in the DFT code. The structures are r²SCAN+rVV10's, and the other methods are single points on those, scaled to their own lattices. No directly measured wall energy was found to check these against."], "members": [{"member": "Ce", "r²SCAN+rVV10": -25.0, "r²SCAN": -13.0, "PBEsol": -18.0, "LDA": -28.0, "HSE06": -3.0}, {"member": "Si", "note": "Even in a single domain, at least one of the 14 polar rows keeps under a sixth of the pure host's shift, so the domains are only partly polar.", "r²SCAN+rVV10": 40.0, "r²SCAN": 54.0, "PBEsol": 28.0, "LDA": 15.0, "HSE06": 56.0}, {"member": "Ti", "r²SCAN+rVV10": -14.0, "r²SCAN": -1.0, "PBEsol": -9.0, "LDA": -21.0, "HSE06": 8.0}], "agreement": {"margin": 10.0, "all methods": {"on_each_member's_sign": {"agree": 1, "disagree": 0, "too_close_to_tell": 2}, "on_each_pair's_order": {"agree": 2, "disagree": 0, "too_close_to_tell": 1}}, "r²SCAN against r²SCAN+rVV10": {"on_each_member's_sign": {"agree": 2, "disagree": 0, "too_close_to_tell": 1}, "on_each_pair's_order": {"agree": 3, "disagree": 0}, "mean_difference": 13.0, "mean_absolute_difference_as_percent_of_the_mean_size": 49.4, "mean_absolute_difference_in_changes_between_members_as_percent_of_their_mean_size": 3.1}, "PBEsol against r²SCAN+rVV10": {"on_each_member's_sign": {"agree": 2, "disagree": 0, "too_close_to_tell": 1}, "on_each_pair's_order": {"agree": 2, "disagree": 0, "too_close_to_tell": 1}, "mean_difference": 0.0, "mean_absolute_difference_as_percent_of_the_mean_size": 30.4, "mean_absolute_difference_in_changes_between_members_as_percent_of_their_mean_size": 29.2}, "LDA against r²SCAN+rVV10": {"on_each_member's_sign": {"agree": 3, "disagree": 0}, "on_each_pair's_order": {"agree": 2, "disagree": 0, "too_close_to_tell": 1}, "mean_difference": -11.7, "mean_absolute_difference_as_percent_of_the_mean_size": 44.3, "mean_absolute_difference_in_changes_between_members_as_percent_of_their_mean_size": 33.8}, "HSE06 against r²SCAN+rVV10": {"on_each_member's_sign": {"agree": 1, "disagree": 0, "too_close_to_tell": 2}, "on_each_pair's_order": {"agree": 3, "disagree": 0}, "mean_difference": 20.0, "mean_absolute_difference_as_percent_of_the_mean_size": 75.9, "mean_absolute_difference_in_changes_between_members_as_percent_of_their_mean_size": 9.2}}}, {"quantity": "the mean barrier to one step of the wall, in mJ/m²", "methods_and_checks": ["Plane-wave PAW DFT at 0 K in the DFT code. The structures are r²SCAN+rVV10's, and the other methods are single points on those, scaled to their own lattices. These barriers are for a periodic cell, and none has been checked against a measurement. In AlN eight defects' effects on one changed by 100% of their mean size, on average, in a cell of twice the area."], "members": [{"member": "Ce", "r²SCAN+rVV10": 215.0, "r²SCAN": 222.0, "PBEsol": 214.0, "LDA": 232.0, "HSE06": 247.0}, {"member": "Ti", "r²SCAN+rVV10": 190.0, "r²SCAN": 200.0, "PBEsol": 188.0, "LDA": 199.0, "HSE06": 226.0}], "agreement": {"margin": 10.0, "all methods": {"on_each_member's_sign": {"agree": 2, "disagree": 0}, "on_each_pair's_order": {"agree": 1, "disagree": 0}}, "r²SCAN against r²SCAN+rVV10": {"on_each_member's_sign": {"agree": 2, "disagree": 0}, "on_each_pair's_order": {"agree": 1, "disagree": 0}, "mean_difference": 8.5, "mean_absolute_difference_as_percent_of_the_mean_size": 4.2, "mean_absolute_difference_in_changes_between_members_as_percent_of_their_mean_size": 12.0}, "PBEsol against r²SCAN+rVV10": {"on_each_member's_sign": {"agree": 2, "disagree": 0}, "on_each_pair's_order": {"agree": 1, "disagree": 0}, "mean_difference": -1.5, "mean_absolute_difference_as_percent_of_the_mean_size": 0.7, "mean_absolute_difference_in_changes_between_members_as_percent_of_their_mean_size": 4.0}, "LDA against r²SCAN+rVV10": {"on_each_member's_sign": {"agree": 2, "disagree": 0}, "on_each_pair's_order": {"agree": 1, "disagree": 0}, "mean_difference": 13.0, "mean_absolute_difference_as_percent_of_the_mean_size": 6.4, "mean_absolute_difference_in_changes_between_members_as_percent_of_their_mean_size": 32.0}, "HSE06 against r²SCAN+rVV10": {"on_each_member's_sign": {"agree": 2, "disagree": 0}, "on_each_pair's_order": {"agree": 1, "disagree": 0}, "mean_difference": 34.0, "mean_absolute_difference_as_percent_of_the_mean_size": 16.8, "mean_absolute_difference_in_changes_between_members_as_percent_of_their_mean_size": 16.0}}}]}